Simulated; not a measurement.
{"formula": "Rb6AtCl5", "space_group": "C2/m", "property": "effective masses", "method": {"name": "r²SCAN+rVV10 without spin–orbit coupling or phonons, as the bare bands' conductivity masses, averaged over each edge's carriers at 300 K", "program": "The DFT code and BoltzTraP2 26.3.1"}, "notes": ["A carrier's mass is the harmonic mean over directions.", "The distance to the next band is the least at one k-point, among the states within 0.1 eV of the edge.", "A density-of-states mass gives the effective density of states at 300 K, and can lie under the conductivity mass where a band isn't parabolic.", "Spin–orbit coupling on its heavy atoms can change the masses markedly.", "The remaining notes are on the crystal's structure and ground state.", "Nearly all the compounds of At from which the hull is built are copies of like elements' compounds, so a missing competing phase is likelier than usual.", "Spin–orbit coupling, left out unless a result names it, is strong in At. In our r²SCAN tests it raised four astatides' formation energies by 0.2 eV per At atom, lowered KAtF₄'s by as much, and narrowed the astatides' gaps by up to 0.9 eV.", "The gap in r²SCAN+rVV10 is typically 20 to 30% too narrow, by our tests.", "With spin–orbit coupling a gap in r²SCAN+rVV10 is usually too narrow, so it needn't be nearer the real one than the gap without."], "caution": "Some of these results are doubtful; see the notes after them.", "values": {"electron_mass_mₑ": 0.4, "electron_masses_by_direction_mₑ": {"at 4° from the normal to the ab plane": 0.41, "across that direction": 0.4}, "electron_density_of_states_mass_mₑ": 0.4, "effective_density_of_conduction_states_at_300_K_per_cm3": 6.3e+18, "conduction_bottom_at": "Γ", "distance_to_the_next_conduction_band_eV": 1.83, "hole_mass_mₑ": 15, "hole_masses_by_direction_mₑ": {"at 4° from the normal to the ab plane": 9.4, "at 4° from a": 18, "along b": 25}, "hole_density_of_states_mass_mₑ": 9.9, "effective_density_of_valence_states_at_300_K_per_cm3": 7.8e+20, "valence_top_at": "Γ", "distance_to_the_next_valence_band_eV": 0.0}, "structure": {"cell": {"a": 8.234, "b": 14.236, "c": 8.218, "beta": 109.67}, "sites": [["Rb", "4i", 0.2683, 0, 0.7384], ["Rb", "8j", 0.2337, 0.3214, 0.7393], ["At", "2a", 0, 0, 0], ["Cl", "2d", 0, 0.5, 0.5], ["Cl", "4g", 0, 0.3324, 0], ["Cl", "4h", 0, 0.1602, 0.5]], "relaxed_in": "r²SCAN+rVV10", "starting_structure": "a guess, made by putting other elements into another crystal's structure, with its cell estimated from like compounds, by learned potentials and a fit to DFT's volumes"}, "ground_state": {"method": "r²SCAN+rVV10", "program": "dft", "energy_above_hull_meV_per_atom": 26, "magnetic_order": "none"}, "notes_on_the_results": {"on_the_method": {"known_error": "We have no test on bands as narrow as its holes', whose masses depend strongly on the functional, and whose real carriers often hop as small polarons."}}, "run_times": {"this_property": ["r²SCAN+rVV10 single point with band energies, 5 runs (12 atoms, 3×3×3 k-mesh): from 11 s (bands at 132 k-points) to 22 s (bands at 320 k-points) on 16 vCPUs, summing to 91 s.", "BoltzTraP2, band interpolation and Boltzmann transport (12 atoms, 4 bands, 257 irreducible k-points): 5 s on 4 vCPUs (AMD EPYC).", "Together these used 25 vCPU-minutes."]}}